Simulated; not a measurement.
{"material": "P6₃/mmc InSe(0001) on P3₁21 Te(10-10)", "family": "junctions of semiconductors and insulators", "design": {"substrate": "Te", "film": "InSe", "fit": 1}, "method": "One abrupt interface between two stoichiometric slabs in vacuum, at 0 K, with the film strained to the substrate. Indices are on the axes of each space group's standard setting. Each crystal was relaxed beforehand in r²SCAN+rVV10 in VASP. The learned potential PET-MAD ranked its faces and endings, and with D3 chose the arrangement, and but for magnetic metals and some other magnets set the film's thinning and inner displacements and each slab's far face, which DFT holds as they are. r²SCAN+rVV10 in our DFT code (PAW, 480 eV, dipole correction) relaxed up to 6 Å on each side of the interface, and the same atoms of each slab alone, for up to three pairs of endings. The values are those of the pair with the highest work of separation less the cost of its two cuts, which is the potential's less what the bare slabs gain in DFT. Band edges are those of the unstrained bulk crystals in HSE06, plus any spin–orbit shift from r²SCAN in VASP, lined up by the atoms' potentials in each slab's middle, and followed to the interface along any field there.", "check_against_measurements": {"summary": "The valence offsets were compared with published measurements on 103 pairs, whatever face was measured, and the conduction offsets on 40, many of them derived from measured gaps. They were 0.91 and 0.93 eV off (root mean square). Half of the valence offsets were within 0.38 eV, but 19 missed by over 1 eV, and the worst by 3.9 eV. Sorted afterwards, those with a face that is said to be made neutral by a partly filled plane, or with a warning of a field, did no better than predicting no change, and those with a gap of over 6 eV were about 1.2 eV off. The work and the dipole are unchecked. About a fifth of the library was added after this comparison: most of its magnets, ordered alloys and semimetals, every crystal of over 24 atoms, and those with Pr, Nd or a noble gas.", "properties": {"valence offset": {"bar": "missed, with a mean error in a change of 0.92 eV, against a bar of 0.35 and 1.76 for predicting no change", "least_change_taken_as_resolved": "0.95 eV"}, "conduction offset": {"bar": "missed, with a mean error in a change of 0.70 eV, against a bar of 0.35 and 1.42 for predicting no change", "least_change_taken_as_resolved": "0.95 eV"}}}, "warnings": ["Nothing tests how far the two crystals would react in time, or whether this interface could be grown. Other faces, endings or oxygen contents can give very different values."], "substrate": {"formula": "Te", "space_group": "P3_121", "lattice_lengths_A": [4.467, 4.467, 5.95], "face": "(10-10)", "cells_in_the_ending": 1, "outer_planes_before_relaxing": "Te, Te at 1.0 Å, Te at 2.1 Å", "hse06_gap_eV": 0.41, "r2scan_rvv10_gap_without_spin_orbit_coupling_eV": 0.34, "spin_orbit_coupling_included": true, "bare_ionisation_energy_eV": 4.71, "bare_electron_affinity_eV": 4.3}, "film": {"formula": "InSe", "space_group": "P6_3/mmc", "lattice_lengths_A": [4.026, 4.026, 16.911], "face": "(0001)", "cells_in_the_ending": 1, "outer_planes_before_relaxing": "Se, In at 1.3 Å", "on_the_relaxed_bare_face": "each element's outermost atom lies at a depth of 0.0 Å for Se and 1.2 Å for In", "note": "The lattice lengths are the unstrained crystal's, and the bare levels the strained film's.", "hse06_gap_eV": 1.12, "r2scan_rvv10_gap_without_spin_orbit_coupling_eV": 0.81, "spin_orbit_coupling_included": true, "bare_ionisation_energy_eV": 5.71, "bare_electron_affinity_eV": 4.58}, "fit": "11 cells of InSe(0001) on 6 of Te(10-10), with [14-50] along [2-42-3], in 159.5 Å² and 240 atoms; the film is strained by +2.5% and +0.7% in the plane and −1.0% along its normal", "values": {"valence_offset_eV": -0.96, "conduction_offset_eV": -0.25, "work_of_separation_J_per_m2": 0.23, "shortest_distance_across_A": 3.49, "interface_dipole_eV": 0.03, "alignment": "staggered (type II), with the lower conduction edge in InSe and the higher valence edge in Te"}, "standard_errors": {}, "definitions": {"valence_offset_eV": "The film's valence edge less the substrate's.", "conduction_offset_eV": "The film's conduction edge less the substrate's.", "work_of_separation_J_per_m2": "The energy to part the interface into two relaxed slabs, with the film still strained.", "shortest_distance_across_A": "The shortest distance between an atom of the substrate and one of the film.", "interface_dipole_eV": "How far joining raises the film's levels against the substrate's, from where a common vacuum level puts them."}, "search": ["the learned potential PET-MAD, with D3's dispersion, relaxed 32 placings, and has a work of separation of 0.24 J/m² for this one", "Te ends, before relaxing and in one cell of its face, in Te, Te at 1.0 Å, Te at 2.1 Å", "InSe ends, before relaxing and in one cell of its face, in Se, In at 1.3 Å"], "other_endings": [], "bonding": "shortest distance across 3.49 Å (Se–Te, the film's atom first); contacts within 1.17 times their covalent radii and 0.7 Å of both atoms' shortest: none", "structure": {"cell_A": [[8.933, 5.95, 0.0], [-8.933, 11.901, 0.0], [0.0, 0.0, 60.48]], "symbols": "Te Te Te Te Te Te Te Te Te Te Te Te Te Te Te Te Te Te Te Te Te Te Te Te Te Te Te Te Te Te Te Te Te Te Te Te Te Te Te Te Te Te Te Te Te Te Te Te Te Te Te Te Te Te Te Te Te Te Te Te Te Te Te Te Te Te Te Te Te Te Te Te Te Te Te Te Te Te Te Te Te Te Te Te Te Te Te Te Te Te Te Te Te Te Te Te Te Te Te Te Te Te Te Te Te Te Te Te Se In In Se Se In In Se Se In In Se Se In In Se Se In In Se Se In In Se Se In In Se Se In In Se Se In In Se Se In In Se Se In In Se Se In In Se Se In In Se Se In In Se Se In In Se Se In In Se Se In In Se Se In In Se Se In In Se Se In In Se Se In In Se Se In In Se Se In In Se Se In In Se Se In In Se Se In In Se Se In In Se Se In In Se Se In In Se Se In In Se Se In In Se Se In In Se Se In In Se", "substrate_atoms": 108, "positions_from_the_learned_potential_A": [[-1.72, 5.84, 6.98], [-3.4, 7.85, 7.89], [-1.65, 9.83, 9.0], [-3.89, 5.94, 10.9], [-1.18, 7.93, 11.91], [-3.87, 9.92, 12.94], [-1.64, 5.95, 14.75], [-3.42, 7.93, 15.78], [-1.64, 9.92, 16.81], [-3.87, 5.95, 18.62], [-1.18, 7.93, 19.65], [-3.87, 9.92, 20.67], [-1.64, 5.95, 22.49], [-3.42, 7.93, 23.52], [-1.66, 9.94, 24.53], [-3.95, 6.03, 26.39], [-1.26, 8.0, 27.48], [-3.92, 9.97, 28.44], [-1.72, 11.79, 6.98], [-3.4, 13.8, 7.89], [-1.65, 15.78, 9.0], [-3.89, 11.89, 10.9], [-1.18, 13.88, 11.91], [5.06, 3.97, 12.94], [-1.64, 11.9, 14.75], [-3.42, 13.88, 15.78], [-1.64, 15.87, 16.81], [-3.87, 11.9, 18.62], [-1.18, 13.88, 19.65], [5.06, 3.97, 20.67], [-1.64, 11.9, 22.49], [-3.42, 13.88, 23.52], [-1.66, 15.88, 24.53], [-3.92, 11.99, 26.47], [-1.18, 13.96, 27.57], [4.95, 4.12, 28.45], [-6.18, 11.79, 6.98], [1.07, 1.9, 7.89], [2.82, 3.88, 9.0], [-8.36, 11.89, 10.9], [-5.65, 13.88, 11.91], [0.59, 3.97, 12.94], [-6.11, 11.9, 14.75], [1.05, 1.98, 15.78], [2.83, 3.97, 16.81], [-8.34, 11.9, 18.62], [-5.65, 13.88, 19.65], [0.59, 3.97, 20.67], [-6.11, 11.9, 22.49], [1.05, 1.98, 23.52], [2.81, 3.98, 24.54], [-8.4, 11.99, 26.45], [-5.66, 13.96, 27.58], [0.42, 4.1, 28.42], [2.75, 5.84, 6.98], [1.07, 7.85, 7.89], [2.82, 9.83, 9.0], [0.57, 5.94, 10.9], [3.28, 7.93, 11.91], [0.59, 9.92, 12.94], [2.83, 5.95, 14.75], [1.05, 7.93, 15.78], [2.83, 9.92, 16.81], [0.59, 5.95, 18.62], [3.28, 7.93, 19.65], [0.59, 9.92, 20.67], [2.83, 5.95, 22.49], [1.05, 7.93, 23.52], [2.8, 9.93, 24.53], [0.5, 6.02, 26.38], [3.18, 8.0, 27.47], [0.5, 9.97, 28.39], [2.75, 11.79, 6.98], [1.07, 13.8, 7.89], [-6.12, 9.83, 9.0], [0.57, 11.89, 10.9], [-5.65, 7.93, 11.91], [0.59, 15.87, 12.94], [2.83, 11.9, 14.75], [1.05, 13.88, 15.78], [-6.11, 9.92, 16.81], [0.59, 11.9, 18.62], [-5.65, 7.93, 19.65], [0.59, 15.87, 20.67], [2.83, 11.9, 22.49], [1.05, 13.88, 23.52], [-6.13, 9.93, 24.53], [0.55, 11.98, 26.43], [-5.69, 8.0, 27.53], [0.54, 15.97, 28.46], [7.22, 5.84, 6.98], [5.54, 7.85, 7.89], [-1.65, 3.88, 9.0], [5.04, 5.94, 10.9], [-1.18, 1.98, 11.91], [5.06, 9.92, 12.94], [7.29, 5.95, 14.75], [5.52, 7.93, 15.78], [-1.64, 3.97, 16.81], [5.06, 5.95, 18.62], [-1.18, 1.98, 19.65], [5.06, 9.92, 20.67], [7.29, 5.95, 22.49], [5.52, 7.93, 23.52], [-1.66, 3.98, 24.54], [4.98, 6.03, 26.4], [-1.26, 2.05, 27.52], [4.91, 10.0, 28.39], [0.96, 14.19, 53.5], [-7.72, 10.58, 52.27], [-7.71, 10.57, 49.47], [0.97, 14.18, 48.24], [-7.72, 10.57, 45.12], [0.96, 14.18, 43.89], [0.96, 14.18, 41.1], [-7.72, 10.58, 39.86], [0.96, 14.18, 36.75], [-7.72, 10.58, 35.52], [-7.74, 10.59, 32.72], [0.97, 14.18, 31.49], [2.58, 10.4, 53.5], [2.84, 12.75, 52.27], [2.85, 12.74, 49.47], [2.59, 10.39, 48.24], [2.84, 12.74, 45.12], [2.58, 10.39, 43.89], [2.58, 10.4, 41.1], [2.84, 12.74, 39.86], [2.59, 10.4, 36.75], [2.85, 12.74, 35.52], [2.87, 12.75, 32.71], [2.59, 10.4, 31.49], [4.21, 6.61, 53.5], [4.46, 8.96, 52.27], [4.47, 8.95, 49.47], [4.21, 6.6, 48.24], [4.46, 8.95, 45.12], [4.21, 6.6, 43.89], [4.21, 6.61, 41.1], [4.46, 8.96, 39.86], [4.21, 6.61, 36.75], [4.47, 8.95, 35.52], [4.48, 8.97, 32.73], [4.23, 6.63, 31.46], [-5.54, 11.48, 53.5], [-5.28, 13.83, 52.27], [-5.27, 13.82, 49.47], [-5.53, 11.47, 48.24], [-5.28, 13.82, 45.12], [-5.54, 11.47, 43.89], [-5.54, 11.48, 41.1], [-5.28, 13.83, 39.86], [-5.53, 11.48, 36.75], [-5.28, 13.82, 35.53], [-5.27, 13.8, 32.75], [-5.56, 11.49, 31.48], [-3.92, 7.69, 53.5], [-3.66, 10.04, 52.27], [-3.65, 10.03, 49.47], [-3.91, 7.69, 48.24], [-3.66, 10.03, 45.12], [-3.91, 7.68, 43.89], [-3.92, 7.69, 41.1], [-3.66, 10.04, 39.86], [-3.91, 7.69, 36.75], [-3.65, 10.04, 35.52], [-3.68, 10.05, 32.72], [-3.89, 7.7, 31.44], [-2.29, 3.91, 53.5], [-2.03, 6.25, 52.27], [-2.03, 6.25, 49.47], [-2.28, 3.9, 48.24], [-2.03, 6.25, 45.12], [-2.29, 3.9, 43.89], [-2.29, 3.91, 41.1], [-2.03, 6.25, 39.86], [-2.28, 3.9, 36.75], [-2.03, 6.26, 35.51], [-2.0, 6.28, 32.7], [-2.26, 3.91, 31.5], [8.27, 6.07, 53.5], [-0.41, 2.47, 52.27], [-0.4, 2.46, 49.47], [8.27, 6.06, 48.24], [-0.41, 2.46, 45.12], [8.27, 6.06, 43.89], [8.27, 6.07, 41.1], [-0.41, 2.47, 39.86], [8.27, 6.07, 36.75], [-0.41, 2.46, 35.53], [-0.39, 2.46, 32.74], [8.26, 6.09, 31.47], [-3.1, 14.73, 53.5], [6.09, 5.17, 52.27], [6.09, 5.16, 49.47], [-3.1, 14.72, 48.24], [6.09, 5.17, 45.12], [-3.1, 14.72, 43.89], [-3.1, 14.72, 41.1], [6.09, 5.17, 39.86], [-3.1, 14.72, 36.75], [6.09, 5.17, 35.52], [6.09, 5.2, 32.72], [-3.08, 14.71, 31.52], [-1.48, 10.94, 53.5], [-1.22, 13.29, 52.27], [-1.21, 13.28, 49.47], [-1.47, 10.93, 48.24], [-1.22, 13.28, 45.12], [-1.48, 10.93, 43.89], [-1.48, 10.94, 41.1], [-1.22, 13.28, 39.86], [-1.47, 10.94, 36.75], [-1.21, 13.28, 35.53], [-1.2, 13.26, 32.74], [-1.5, 10.94, 31.48], [0.15, 7.15, 53.5], [0.4, 9.5, 52.27], [0.41, 9.49, 49.47], [0.15, 7.14, 48.24], [0.4, 9.49, 45.12], [0.15, 7.14, 43.89], [0.14, 7.15, 41.1], [0.4, 9.5, 39.86], [0.15, 7.15, 36.75], [0.41, 9.5, 35.52], [0.4, 9.5, 32.72], [0.18, 7.16, 31.44], [1.77, 3.37, 53.5], [2.03, 5.71, 52.27], [2.03, 5.71, 49.47], [1.78, 3.36, 48.24], [2.03, 5.71, 45.12], [1.77, 3.36, 43.89], [1.77, 3.36, 41.1], [2.03, 5.71, 39.86], [1.78, 3.36, 36.75], [2.04, 5.71, 35.51], [2.05, 5.75, 32.71], [1.81, 3.36, 31.53]], "relaxed_positions_A": [[-1.72, 5.84, 6.98], [-3.4, 7.85, 7.89], [-1.65, 9.83, 9.0], [-3.89, 5.94, 10.9], [-1.18, 7.93, 11.91], [-3.87, 9.92, 12.94], [-1.64, 5.95, 14.75], [-3.42, 7.93, 15.78], [-1.64, 9.92, 16.81], [-3.87, 5.95, 18.62], [-1.18, 7.93, 19.65], [-3.87, 9.92, 20.67], [-1.64, 5.95, 22.49], [-3.42, 7.93, 23.52], [-1.66, 9.93, 24.54], [-3.93, 6.01, 26.36], [-1.26, 7.97, 27.42], [-3.92, 9.95, 28.4], [-1.72, 11.79, 6.98], [-3.4, 13.8, 7.89], [-1.65, 15.78, 9.0], [-3.89, 11.89, 10.9], [-1.18, 13.88, 11.91], [5.06, 3.97, 12.94], [-1.64, 11.9, 14.75], [-3.42, 13.88, 15.78], [-1.64, 15.87, 16.81], [-3.87, 11.9, 18.62], [-1.18, 13.88, 19.65], [5.06, 3.97, 20.67], [-1.64, 11.9, 22.49], [-3.42, 13.88, 23.52], [-1.65, 15.88, 24.54], [-3.91, 11.97, 26.45], [-1.2, 13.94, 27.51], [4.95, 4.09, 28.41], [-6.18, 11.79, 6.98], [1.07, 1.9, 7.89], [2.82, 3.88, 9.0], [-8.36, 11.89, 10.9], [-5.65, 13.88, 11.91], [0.59, 3.97, 12.94], [-6.11, 11.9, 14.75], [1.05, 1.98, 15.78], [2.83, 3.97, 16.81], [-8.34, 11.9, 18.62], [-5.65, 13.88, 19.65], [0.59, 3.97, 20.67], [-6.11, 11.9, 22.49], [1.05, 1.98, 23.52], [2.81, 3.97, 24.53], [-8.39, 11.97, 26.43], [-5.68, 13.94, 27.52], [0.44, 4.07, 28.37], [2.75, 5.84, 6.98], [1.07, 7.85, 7.89], [2.82, 9.83, 9.0], [0.57, 5.94, 10.9], [3.28, 7.93, 11.91], [0.59, 9.92, 12.94], [2.83, 5.95, 14.75], [1.05, 7.93, 15.78], [2.83, 9.92, 16.81], [0.59, 5.95, 18.62], [3.28, 7.93, 19.65], [0.59, 9.92, 20.67], [2.83, 5.95, 22.49], [1.05, 7.93, 23.52], [2.81, 9.93, 24.54], [0.52, 6.01, 26.35], [3.19, 7.97, 27.42], [0.51, 9.95, 28.35], [2.75, 11.79, 6.98], [1.07, 13.8, 7.89], [-6.12, 9.83, 9.0], [0.57, 11.89, 10.9], [-5.65, 7.93, 11.91], [0.59, 15.87, 12.94], [2.83, 11.9, 14.75], [1.05, 13.88, 15.78], [-6.11, 9.92, 16.81], [0.59, 11.9, 18.62], [-5.65, 7.93, 19.65], [0.59, 15.87, 20.67], [2.83, 11.9, 22.49], [1.05, 13.88, 23.52], [-6.12, 9.93, 24.54], [0.56, 11.96, 26.41], [-5.69, 7.98, 27.46], [0.54, 15.95, 28.42], [7.22, 5.84, 6.98], [5.54, 7.85, 7.89], [-1.65, 3.88, 9.0], [5.04, 5.94, 10.9], [-1.18, 1.98, 11.91], [5.06, 9.92, 12.94], [7.29, 5.95, 14.75], [5.52, 7.93, 15.78], [-1.64, 3.97, 16.81], [5.06, 5.95, 18.62], [-1.18, 1.98, 19.65], [5.06, 9.92, 20.67], [7.29, 5.95, 22.49], [5.52, 7.93, 23.52], [-1.66, 3.98, 24.53], [4.99, 6.01, 26.38], [-1.26, 2.03, 27.46], [4.93, 9.98, 28.34], [0.96, 14.19, 53.49], [-7.71, 10.58, 52.26], [-7.71, 10.58, 49.46], [0.97, 14.18, 48.23], [-7.71, 10.58, 45.11], [0.96, 14.18, 43.88], [0.96, 14.18, 41.09], [-7.71, 10.58, 39.85], [0.97, 14.18, 36.74], [-7.71, 10.58, 35.51], [-7.73, 10.59, 32.72], [0.97, 14.16, 31.5], [2.59, 10.4, 53.49], [2.84, 12.75, 52.26], [2.85, 12.74, 49.46], [2.59, 10.39, 48.23], [2.84, 12.74, 45.11], [2.59, 10.39, 43.88], [2.59, 10.4, 41.09], [2.84, 12.75, 39.85], [2.59, 10.4, 36.74], [2.85, 12.75, 35.51], [2.87, 12.74, 32.72], [2.59, 10.39, 31.5], [4.21, 6.61, 53.49], [4.47, 8.96, 52.26], [4.48, 8.95, 49.46], [4.22, 6.61, 48.23], [4.47, 8.95, 45.11], [4.21, 6.6, 43.88], [4.21, 6.61, 41.09], [4.47, 8.96, 39.85], [4.22, 6.61, 36.74], [4.47, 8.96, 35.51], [4.48, 8.96, 32.72], [4.23, 6.63, 31.46], [-5.53, 11.48, 53.49], [-5.28, 13.83, 52.26], [-5.27, 13.82, 49.46], [-5.53, 11.47, 48.23], [-5.28, 13.82, 45.11], [-5.53, 11.47, 43.88], [-5.53, 11.48, 41.09], [-5.28, 13.83, 39.85], [-5.53, 11.48, 36.74], [-5.27, 13.82, 35.53], [-5.26, 13.8, 32.75], [-5.56, 11.49, 31.48], [-3.91, 7.7, 53.49], [-3.65, 10.04, 52.26], [-3.65, 10.03, 49.46], [-3.9, 7.69, 48.23], [-3.65, 10.04, 45.11], [-3.91, 7.69, 43.88], [-3.91, 7.69, 41.09], [-3.65, 10.04, 39.85], [-3.9, 7.69, 36.74], [-3.65, 10.04, 35.51], [-3.67, 10.04, 32.71], [-3.89, 7.69, 31.46], [-2.29, 3.91, 53.49], [-2.03, 6.26, 52.26], [-2.02, 6.25, 49.46], [-2.28, 3.9, 48.23], [-2.03, 6.25, 45.11], [-2.28, 3.9, 43.88], [-2.29, 3.91, 41.09], [-2.03, 6.25, 39.85], [-2.28, 3.91, 36.74], [-2.02, 6.26, 35.51], [-2.0, 6.27, 32.71], [-2.25, 3.9, 31.52], [8.27, 6.07, 53.49], [-0.4, 2.47, 52.26], [-0.4, 2.46, 49.46], [8.28, 6.06, 48.23], [-0.4, 2.46, 45.11], [8.27, 6.06, 43.88], [8.27, 6.07, 41.09], [-0.41, 2.47, 39.85], [8.28, 6.07, 36.74], [-0.4, 2.47, 35.52], [-0.39, 2.46, 32.74], [8.27, 6.09, 31.48], [-3.1, 14.73, 53.49], [6.09, 5.17, 52.26], [6.1, 5.17, 49.46], [-3.09, 14.72, 48.23], [6.09, 5.17, 45.11], [-3.1, 14.72, 43.88], [-3.1, 14.73, 41.09], [6.09, 5.17, 39.85], [-3.09, 14.72, 36.74], [6.1, 5.17, 35.51], [6.09, 5.19, 32.71], [-3.08, 14.7, 31.53], [-1.47, 10.94, 53.49], [-1.22, 13.29, 52.26], [-1.21, 13.28, 49.46], [-1.47, 10.93, 48.23], [-1.22, 13.28, 45.11], [-1.47, 10.93, 43.88], [-1.47, 10.94, 41.09], [-1.22, 13.29, 39.85], [-1.47, 10.94, 36.74], [-1.21, 13.28, 35.52], [-1.2, 13.26, 32.74], [-1.49, 10.93, 31.49], [0.15, 7.15, 53.49], [0.41, 9.5, 52.26], [0.42, 9.49, 49.46], [0.16, 7.15, 48.23], [0.41, 9.49, 45.11], [0.15, 7.15, 43.88], [0.15, 7.15, 41.09], [0.41, 9.5, 39.85], [0.16, 7.15, 36.74], [0.41, 9.5, 35.51], [0.4, 9.5, 32.71], [0.17, 7.16, 31.45], [1.77, 3.37, 53.49], [2.03, 5.71, 52.26], [2.04, 5.71, 49.46], [1.78, 3.36, 48.23], [2.03, 5.71, 45.11], [1.78, 3.36, 43.88], [1.77, 3.37, 41.09], [2.03, 5.71, 39.85], [1.78, 3.36, 36.74], [2.04, 5.72, 35.51], [2.05, 5.74, 32.71], [1.81, 3.35, 31.53]], "largest_force_eV_per_A": 0.025}, "run_times": ["structure search with the learned potential PET-MAD and D3 (240 atoms): 336 s on 16 vCPUs (AMD EPYC).", "r²SCAN+rVV10 potentials and edges of a bulk crystal in our DFT code, 2 runs (3 to 8 atoms): 4 to 8 s each on 16 vCPUs (AMD EPYC, Intel Xeon).", "HSE06 band edges of a bulk crystal in our DFT code, 2 runs (3 to 8 atoms): 7 to 14 s each on 16 vCPUs (AMD EPYC, Intel Xeon).", "r²SCAN+rVV10 relaxation of a slab in our DFT code, 3 runs (108 to 240 atoms): 134 to 1,755 s each on 16 vCPUs (Intel Xeon).", "r²SCAN+rVV10 single point of a slab in our DFT code, 3 runs (108 to 240 atoms): 109 to 657 s each on 16 vCPUs (Intel Xeon)."]}